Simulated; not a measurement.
{"material": "Pnma Ni₂Si(100) on P4₂/nmc HfO₂(001)", "family": "metals on semiconductors and insulators", "design": {"substrate": "HfO2 P4_2/nmc", "film": "Ni2Si", "fit": 1}, "method": "One abrupt interface between two stoichiometric slabs in vacuum, at 0 K, with the film strained to the substrate. Indices are on the axes of each space group's standard setting. Each crystal was relaxed beforehand in r²SCAN+rVV10 in VASP. The learned potential PET-MAD ranked its faces and endings, and with D3 chose the arrangement, and but for magnetic metals and some other magnets set the film's thinning and inner displacements and each slab's far face, which DFT holds as they are. r²SCAN+rVV10 in our DFT code (PAW, 480 eV, dipole correction) relaxed up to 6 Å on each side of the interface, and the same atoms of each slab alone, for up to three pairs of endings. The values are those of the pair with the highest work of separation less the cost of its two cuts, which is the potential's less what the bare slabs gain in DFT. Band edges are those of the unstrained bulk crystals in HSE06, plus any spin–orbit shift from r²SCAN in VASP, lined up by the atoms' potentials in each slab's middle, and followed to the interface along any field there.", "check_against_measurements": {"summary": "The barriers were compared with published measurements on 249 pairs, whatever face was measured and with a pair's two barriers related by its measured gap, and were 0.45 eV off for electrons and 0.53 for holes (root mean square), with the largest misses on wide gaps. Their differences between two substrates under one metal beat predicting none, though for electrons only narrowly without the gaps of over 5 eV, but those between two metals on one substrate didn't: they were 0.44 eV off against 0.38, though 70% of those measured at 0.2 eV or more had the right sign. The works were compared with those of 62 pairs, mostly from liquid drops on ceramics or glass and then raised by 28% (the median by which the solid metals' calculated surface energies exceed their liquids' measured surface tensions), and were 0.76 J/m² too high on average, most of all on nitrides, SiC and diamond, and their differences were worse than predicting none (1.04 against 0.54 J/m²). The dipole is unchecked. Where two metals' barriers were calculated to differ by 0.65 eV or more, the measured difference was typically a third of that, so a ranking of metals is the calculation's, and may not hold in real contacts. The 25 electron barriers that were calculated at 0.6 eV or less, with 1.5 eV or more for holes, were 0.5 eV too low on average. About a fifth of the library was added after this comparison: most of its magnets, ordered alloys and semimetals, every crystal of over 24 atoms, and those with Pr, Nd or a noble gas. Eleven electron barriers with those metals, seven of them Cr's, were then 0.77 eV off, or 0.43 without Cr on BN, which was 2.2 eV too low. Three more were stopped unfinished.", "properties": {"electron barrier": {"bar": "missed, with an error in a change of substrate of 0.63 eV, against a bar of 0.40 and 1.31 for predicting no change", "least_change_taken_as_resolved": "0.65 eV"}, "hole barrier": {"bar": "missed, with an error in a change of substrate of 0.80 eV, against a bar of 0.40 and 1.71 for predicting no change", "least_change_taken_as_resolved": "0.8 eV"}}, "failed": {"a barrier's change between two metals on one substrate": "an error of 0.44 eV, against a bar of 0.40 and 0.38 for predicting no change", "work of separation": "an error in a change of 1.04 J/m², against a bar of 0.45 and 0.54 for predicting no change"}}, "known_limit": "Against measurements of liquid metals on crystals with a gap, this method's works of separation did worse than predicting no change. They are those of ideal, clean faces, and can be many times the measured ones, above all on diamond, SiC and nitrides.", "warnings": ["Nothing tests how far the two crystals would react in time, or whether this interface could be grown. Other faces, endings or oxygen contents can give very different values."], "substrate": {"formula": "HfO2", "space_group": "P4_2/nmc", "lattice_lengths_A": [3.564, 3.564, 5.152], "face": "(001)", "cells_in_the_ending": 1, "outer_planes_before_relaxing": "O, Hf at 1.0 Å, O at 2.1 Å, O at 2.6 Å", "on_the_relaxed_bare_face": "each element's outermost atom lies at a depth of 0.0 Å for O and 0.9 Å for Hf", "hse06_gap_eV": 6.3, "r2scan_rvv10_gap_without_spin_orbit_coupling_eV": 5.16, "spin_orbit_coupling_included": true, "bare_ionisation_energy_eV": 9.05, "bare_electron_affinity_eV": 2.75}, "film": {"formula": "Ni2Si", "space_group": "Pnma", "lattice_lengths_A": [4.913, 3.698, 6.996], "face": "(100)", "cells_in_the_ending": 1, "outer_planes_before_relaxing": "Ni, Ni at 0.4 Å, NiSi at 1.1 Å, NiSi at 1.7 Å", "on_the_relaxed_bare_face": "each element's outermost atom lies at a depth of 0.0 Å for Ni and 0.8 Å for Si", "note": "The lattice lengths are the unstrained crystal's, and the bare levels the strained film's.", "bare_work_function_eV": 4.6}, "fit": "1 cell of Ni₂Si(100) on 2 of HfO₂(001), with [010] along [100], in 25.4 Å² and 72 atoms; the film is strained by +1.9% and −3.6% in the plane and +1.4% along its normal", "values": {"electron_barrier_eV": 1.44, "hole_barrier_eV": 4.86, "work_of_separation_J_per_m2": 1.58, "shortest_distance_across_A": 1.87, "interface_dipole_eV": 0.41}, "standard_errors": {}, "definitions": {"electron_barrier_eV": "The substrate's conduction edge less the Fermi level.", "hole_barrier_eV": "The Fermi level less the substrate's valence edge.", "work_of_separation_J_per_m2": "The energy to part the interface into two relaxed slabs, with the film still strained.", "shortest_distance_across_A": "The shortest distance between an atom of the substrate and one of the film.", "interface_dipole_eV": "How far joining raises the film's levels against the substrate's, from where a common vacuum level puts them."}, "search": ["the learned potential PET-MAD, with D3's dispersion, relaxed 30 placings of 3 pairs of endings, and has a work of separation of 1.74 J/m² for this one", "HfO₂ ends, before relaxing and in one cell of its face, in O, Hf at 1.0 Å, O at 2.1 Å, O at 2.6 Å", "Ni₂Si ends, before relaxing and in one cell of its face, in Ni, Ni at 0.4 Å, NiSi at 1.1 Å, NiSi at 1.7 Å"], "other_endings": ["in the same DFT with Ni₂Si ending in Ni, NiSi at 0.7 Å, NiSi at 1.3 Å, Ni at 2.0 Å, which ranks 0.28 J/m² behind: electron barrier 1.40 eV, hole barrier 4.90 eV, dipole +0.76 eV and work of separation 1.16 J/m², with a bare work function of 4.90 eV for Ni₂Si and Ni–O nearest across (its joined cell's furthest atom, of Hf, moved 0.62 Å)", "in the same DFT with Ni₂Si ending in NiSi, NiSi at 0.7 Å, Ni at 1.4 Å, Ni at 1.8 Å, which ranks 0.36 J/m² behind: electron barrier 1.46 eV, hole barrier 4.84 eV, dipole +0.54 eV and work of separation 1.24 J/m², with a bare work function of 4.75 eV for Ni₂Si and Si–O nearest across (its joined cell's furthest atom, of O, moved 0.69 Å)"], "bonding": "shortest distance across 1.87 Å (Ni–O, the film's atom first); contacts within 1.17 times their covalent radii and 0.7 Å of both atoms' shortest: Ni–O 7.9 per nm² at 1.87–1.96 Å", "structure": {"cell_A": [[3.564, 0.0, 0.0], [0.0, 7.128, 0.0], [0.0, 0.0, 44.8]], "symbols": "O Hf O O Hf O O Hf O O Hf O O Hf O O Hf O O Hf O O Hf O O Hf O O Hf O O Hf O O Hf O O Hf O O Hf O Ni Si Si Ni Ni Ni Ni Si Si Ni Ni Ni Ni Si Si Ni Ni Ni Ni Si Si Ni Ni Ni Ni Si Si Ni Ni Ni", "substrate_atoms": 42, "positions_from_the_learned_potential_A": [[1.76, 0.01, 7.15], [1.76, 1.79, 8.09], [3.54, 1.79, 9.03], [1.76, 0.01, 9.76], [3.54, 0.0, 10.73], [3.56, 1.78, 11.73], [1.78, 0.0, 12.33], [1.78, 1.78, 13.34], [0.0, 1.78, 14.38], [1.78, 0.0, 14.88], [0.0, 0.0, 15.92], [0.0, 1.78, 16.95], [1.78, 0.0, 17.45], [1.78, 1.78, 18.49], [3.56, 1.81, 19.55], [1.76, 0.03, 20.11], [3.56, 0.02, 21.07], [3.29, 1.8, 22.08], [1.34, 0.02, 22.91], [1.0, 1.8, 23.81], [2.8, 1.83, 24.76], [1.76, 3.57, 7.15], [1.76, 5.35, 8.09], [3.54, 5.36, 9.03], [1.76, 3.57, 9.76], [3.54, 3.56, 10.73], [3.56, 5.35, 11.73], [1.78, 3.56, 12.33], [1.78, 5.35, 13.34], [0.0, 5.35, 14.38], [1.78, 3.56, 14.88], [0.0, 3.56, 15.92], [0.0, 5.35, 16.95], [1.78, 3.56, 17.45], [1.78, 5.35, 18.49], [0.01, 5.37, 19.55], [1.76, 3.59, 20.1], [0.0, 3.57, 21.06], [3.15, 5.36, 22.04], [1.35, 3.56, 22.88], [1.77, 5.35, 23.71], [3.53, 5.36, 24.64], [0.52, 2.72, 37.65], [0.52, 0.43, 37.62], [2.3, 3.96, 37.22], [2.3, 6.26, 37.06], [2.3, 1.54, 36.49], [0.52, 4.76, 36.05], [0.52, 0.08, 35.32], [0.52, 2.42, 35.3], [2.3, 5.96, 34.78], [2.3, 3.65, 34.64], [2.3, 1.19, 33.99], [0.52, 5.26, 33.54], [0.52, 2.77, 32.98], [0.52, 0.46, 32.77], [2.3, 4.02, 32.36], [2.3, 6.33, 32.16], [2.3, 1.71, 31.55], [0.52, 4.73, 31.12], [0.52, 0.11, 30.51], [0.52, 2.42, 30.3], [2.3, 6.01, 29.86], [2.3, 3.67, 29.71], [2.3, 1.18, 29.05], [0.52, 5.19, 28.73], [0.51, 2.79, 28.05], [0.53, 0.54, 27.49], [2.26, 4.0, 27.35], [2.3, 6.35, 27.49], [2.31, 1.72, 26.62], [0.48, 5.0, 26.38]], "relaxed_positions_A": [[1.76, 0.01, 7.15], [1.76, 1.79, 8.09], [3.54, 1.79, 9.03], [1.76, 0.01, 9.76], [3.54, 0.0, 10.73], [3.56, 1.78, 11.73], [1.78, 0.0, 12.33], [1.78, 1.78, 13.34], [0.0, 1.78, 14.38], [1.78, 0.0, 14.88], [0.0, 0.0, 15.92], [0.0, 1.78, 16.95], [1.78, 0.0, 17.45], [1.78, 1.78, 18.49], [3.56, 1.78, 19.51], [1.76, 0.0, 20.1], [3.57, -0.01, 21.09], [3.32, 1.77, 22.04], [1.36, -0.01, 22.89], [1.05, 1.78, 23.8], [2.85, 1.8, 24.69], [1.76, 3.57, 7.15], [1.76, 5.35, 8.09], [3.54, 5.36, 9.03], [1.76, 3.57, 9.76], [3.54, 3.56, 10.73], [3.56, 5.35, 11.73], [1.78, 3.56, 12.33], [1.78, 5.35, 13.34], [0.0, 5.35, 14.38], [1.78, 3.56, 14.88], [0.0, 3.56, 15.92], [0.0, 5.35, 16.95], [1.78, 3.56, 17.45], [1.78, 5.35, 18.49], [0.0, 5.35, 19.5], [1.76, 3.55, 20.08], [-0.01, 3.55, 21.08], [3.16, 5.34, 22.01], [1.39, 3.53, 22.83], [1.76, 5.31, 23.71], [3.52, 5.23, 24.57], [0.52, 2.78, 37.68], [0.52, 0.5, 37.65], [2.3, 4.02, 37.24], [2.3, 6.33, 37.08], [2.3, 1.6, 36.52], [0.52, 4.82, 36.07], [0.52, 0.15, 35.35], [0.52, 2.48, 35.33], [2.3, 6.03, 34.81], [2.3, 3.71, 34.67], [2.3, 1.26, 34.02], [0.52, 5.33, 33.57], [0.52, 2.83, 33.01], [0.52, 0.52, 32.79], [2.3, 4.09, 32.39], [2.3, 6.39, 32.18], [2.3, 1.82, 31.54], [0.52, 4.72, 31.1], [0.52, 0.14, 30.55], [0.52, 2.42, 30.21], [2.3, 6.05, 29.87], [2.3, 3.7, 29.64], [2.31, 1.19, 29.04], [0.52, 5.25, 28.7], [0.51, 2.82, 27.97], [0.53, 0.56, 27.38], [2.28, 4.05, 27.28], [2.3, 6.39, 27.48], [2.29, 1.76, 26.57], [0.53, 5.13, 26.35]], "largest_force_eV_per_A": 0.041}, "run_times": ["structure search with the learned potential PET-MAD and D3 (72 atoms): 213 s on 16 vCPUs (AMD EPYC).", "r²SCAN+rVV10 potentials and edges of a bulk crystal in our DFT code (6 atoms): 4 s on 16 vCPUs (AMD EPYC).", "HSE06 band edges of a bulk crystal in our DFT code (6 atoms): 7 s on 16 vCPUs (AMD EPYC).", "r²SCAN+rVV10 relaxation of a slab in our DFT code, 7 runs (30 to 72 atoms): 36 to 420 s each on 16 vCPUs (AMD EPYC).", "r²SCAN+rVV10 single point of a slab in our DFT code, 7 runs (30 to 72 atoms): 49 to 261 s each on 16 vCPUs (AMD EPYC, Intel Xeon)."]}